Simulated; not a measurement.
{"series": "Thermal ALD on Ru(10-11) from Ru(EtCp)(dmpd)", "what_changes": "the co-reactant", "about": "These values are gathered from the members' own records, and the series may have further members that aren't given here. A pair of members is compared in the methods that have both. The methods disagree on it if two put it in opposite orders, each by more than any stated margin, and it's otherwise too close to tell if one is within that margin. Signs are counted likewise. A percentage is null where the mean size is within the margin. Agreement between methods doesn't show that they're right.", "quantities": [{"quantity": "the lowest temperature at which the film grows, limited or not, in K", "methods_and_checks": ["Our own mean-field simulations of thermal ALD on one face of the film, every 25 °C from 50 to 650 °C, with rate constants from plane-wave DFT: rev-vdW-DF2's structures and vibrations, and each functional's single points. Doses are 10 Pa of the precursor for 2 s and 100 Pa of each co-reactant for 10 s. optB88-vdW is close kin to rev-vdW-DF2, and RPBE has no dispersion, which can give a molecule a false barrier to landing. The model has only the film's own surface and buries free carbon only where a quantity says so, so it can miss the decomposition that ends a real window. It assumes that by-products never return, so that an uphill cycle can run, that a dose of Si or B limits itself, and that just one layer of a compound film can react in a cycle, and mixes freely. It also assumes that H and a co-reactant's own species don't crowd the precursor's, though in DFT's layers they do. Many windows rest on that, so a note gives rev-vdW-DF2's value with shared crowding where it differs. Each cycle has its own list of steps, whose choice can change a carbon-bearing precursor's growth hundreds of times, and decide whether there is any. A full layer can jam, since a step's products need their whole size in it, which can give a false lack of growth. Growth can be very sensitive to those sizes: making one residue 7% smaller cut one cycle's a hundredfold, and giving fragments that differ only in H their own sizes, in place of one, moved some onsets by over 200 K, in several functionals alike. Growth counts as the film's where it's near its composition, the precursor doesn't go on depositing with its residues, and no one foreign solid stays favoured, with over one atom a nm² of its foreign elements on the face, through all the doses (in unlimited growth, the precursor's) of the last cycle, or of most of the last ones where they swing. One usually is after some dose, so a real film may be impure. Growth doesn't count as self-limited where a longer dose of the precursor, or of a co-reactant with Al or Zn, was found to raise the deposit steeply, to several layers. All four functionals put every checked deposition from a halide, a carbonyl or RuO4 too far uphill, by about half of its enthalpy's mean size, so a lack of growth, or etching, may be false even where they agree. This model missed our pass mark against published processes (70% of each outcome right, and temperatures within 50 K, better than guessing their median and 75% in order). So did an earlier version, whose cases guided its changes. It ran at its own doses, on flat faces, and is fitted to no case, but wasn't built blind to any. Growth counted, self-limited or not, at any temperature that the paper tried, unless one foreign solid stayed favoured. The figures are rev-vdW-DF2's. Its new cases are too few for a pass. Of 6 processes that grew the metal, it grew it in 3, but all of those are just old cases with one more dose. In 6 that grew an oxide or a nitride, it grew no metal, but nothing else either. For 7 precursors, its temperatures of decomposition were a mean 219 K from the published ones (42% of the absolute temperature; +162 K with its sign), or 120 K (23%; +40 K) if their carbon can become graphite, against 85 K for guessing their median. Many of the published ones are only upper bounds, and one is disputed. On the old cases, which are no test of the changes, it grew the metal in 19 of the 24 that did (RPBE in 4, and rev-vdW-DF2 in 2 if every adsorbate crowds every other), and wrongly in 3 of the 11 that didn't. It was off by 78 K (16%; +58 K) in 18 lowest reported temperatures of growth, against 47 K for guessing, and by 267 K (50%; +255 K) in 8 of decomposition, or 126 K (24%; +37 K) with graphite, against 86 K. Temperatures outside 50 to 650 °C count as those ends, and without graphite 9 of the 15 precursors didn't decompose below 650 °C. Most of the processes that grew the metal burn the ligands of Ru, Rh or Ir, and none confirms the model's growth from a chloride, or of a silicide or an aluminide. The model also missed our pass mark on published processes for Co, Cu, Ni, Pt, W and four nitrides, with no silicide or aluminide among them. They were listed beforehand, but the model was then changed after runs on closely related cycles, and a few weren't calculated. In rev-vdW-DF2 it grew the metal in 13 of 15 that did (7 if every adsorbate crowds every other, and 4 in RPBE), though two of those were only a Cu precursor's own decomposition. The count stayed at 13 until more of nitrogen's steps were added, which made it 14, but that came after these results had been seen, so the gain is no test. It grew the metal in just 2 of 12 more that had been set aside as poorer tests. It grew a conducting nitride in 2 of 10 that did, and only from 450 °C. Of 28 that gave an oxide, another nitride or nothing, it wrongly grew the conductor in 11 (4 with that crowding), and nothing in 14. With O₂ or O₃ as the only co-reactant, all 12 processes of Co, Cu, Ni and W really gave oxides, but it gave the metal in 7. It was off by a mean 122 K (23% of the absolute temperature; +89 K with its sign) in 11 lowest reported temperatures of growth, most of all on the nitrides, against 79 K for guessing their median. In 11 temperatures of decomposition, many only bounds and none on Cu or Ni, it was off by 264 K (51%; +264 K), or 135 K (26%; +84 K) with graphite, against 66 K. Those figures count as 650 °C the 2 that didn't grow below that, and the 7 that didn't decompose (1 with graphite)."], "members": [{"member": "CH3OH", "note": "None up to 923 K in rev-vdW-DF2, r²SCAN+rVV10, optB88-vdW and RPBE. The precursor's carbon has no sink in the model's main runs, so any that stays shuts the face, and limits the growth by assumption. A lack of deposition by the precursor alone, or a window's upper end, is therefore no sign that it's stable. In the other limit, if its carbon can also become graphite with no barrier, which may be too easy, the precursor alone first goes on depositing at 300 °C in rev-vdW-DF2. Only bare C atoms and chains become graphite, so any other fragments can jam the face, and delay that by over 100 K."}, {"member": "H2", "note": "None up to 923 K in rev-vdW-DF2, r²SCAN+rVV10, optB88-vdW and RPBE. The precursor's carbon has no sink in the model's main runs, so any that stays shuts the face, and limits the growth by assumption. A lack of deposition by the precursor alone, or a window's upper end, is therefore no sign that it's stable. In the other limit, if its carbon can also become graphite with no barrier, which may be too easy, the precursor alone first goes on depositing at 300 °C in rev-vdW-DF2. Only bare C atoms and chains become graphite, so any other fragments can jam the face, and delay that by over 100 K."}, {"member": "H2O", "note": "None up to 923 K in RPBE. With shared crowding, none. At 325 °C rev-vdW-DF2 favours solid C after Ru(EtCp)(dmpd), by 0.43 eV an atom; and RuO2 after H2O, by 0.10 eV an atom. The model keeps such atoms on top, for another dose to remove, so a real film may be less pure, or that solid. The precursor's carbon has no sink in the model's main runs, so any that stays shuts the face, and limits the growth by assumption. A lack of deposition by the precursor alone, or a window's upper end, is therefore no sign that it's stable. In the other limit, if its carbon can also become graphite with no barrier, which may be too easy, the precursor alone first goes on depositing at 300 °C in rev-vdW-DF2. Only bare C atoms and chains become graphite, so any other fragments can jam the face, and delay that by over 100 K.", "rev-vdW-DF2": 523.0, "r²SCAN+rVV10": 573.0, "optB88-vdW": 498.0}, {"member": "HCOOH", "note": "None up to 923 K in RPBE. With shared crowding, none. The cycles already deposit from 573 K in rev-vdW-DF2 (solid C), 623 K in r²SCAN+rVV10 (solid C) and 548 K in optB88-vdW (solid C), and only the favouring of that solid keeps this from counting. How much of it would form wasn't calculated. At 375 °C rev-vdW-DF2 favours solid C after Ru(EtCp)(dmpd), by 0.45 eV an atom. The model keeps such atoms on top, for another dose to remove, so a real film may be less pure, or that solid. The precursor's carbon has no sink in the model's main runs, so any that stays shuts the face, and limits the growth by assumption. A lack of deposition by the precursor alone, or a window's upper end, is therefore no sign that it's stable. In the other limit, if its carbon can also become graphite with no barrier, which may be too easy, the precursor alone first goes on depositing at 300 °C in rev-vdW-DF2. Only bare C atoms and chains become graphite, so any other fragments can jam the face, and delay that by over 100 K.", "rev-vdW-DF2": 598.0, "r²SCAN+rVV10": 673.0, "optB88-vdW": 598.0}, {"member": "N2H4", "note": "None up to 923 K in RPBE. With shared crowding, 698 K. The cycles already deposit from 648 K in r²SCAN+rVV10 (solid C), and only the favouring of that solid keeps this from counting. How much of it would form wasn't calculated. At 375 °C rev-vdW-DF2 favours solid C after Ru(EtCp)(dmpd), by 0.46 eV an atom. The model keeps such atoms on top, for another dose to remove, so a real film may be less pure, or that solid. The precursor's carbon has no sink in the model's main runs, so any that stays shuts the face, and limits the growth by assumption. A lack of deposition by the precursor alone, or a window's upper end, is therefore no sign that it's stable. In the other limit, if its carbon can also become graphite with no barrier, which may be too easy, the precursor alone first goes on depositing at 300 °C in rev-vdW-DF2. Only bare C atoms and chains become graphite, so any other fragments can jam the face, and delay that by over 100 K.", "rev-vdW-DF2": 623.0, "r²SCAN+rVV10": 673.0, "optB88-vdW": 748.0}, {"member": "NH3", "note": "None up to 923 K in RPBE. The cycles already deposit from 623 K in rev-vdW-DF2 (solid C) and 648 K in r²SCAN+rVV10 (solid C), and only the favouring of that solid keeps this from counting. How much of it would form wasn't calculated. At 400 °C rev-vdW-DF2 favours solid C after Ru(EtCp)(dmpd), by 0.47 eV an atom. The model keeps such atoms on top, for another dose to remove, so a real film may be less pure, or that solid. The precursor's carbon has no sink in the model's main runs, so any that stays shuts the face, and limits the growth by assumption. A lack of deposition by the precursor alone, or a window's upper end, is therefore no sign that it's stable. In the other limit, if its carbon can also become graphite with no barrier, which may be too easy, the precursor alone first goes on depositing at 300 °C in rev-vdW-DF2. Only bare C atoms and chains become graphite, so any other fragments can jam the face, and delay that by over 100 K.", "rev-vdW-DF2": 673.0, "r²SCAN+rVV10": 698.0, "optB88-vdW": 823.0}, {"member": "O2", "note": "None up to 923 K in RPBE. With shared crowding, none. At 300 °C rev-vdW-DF2 favours solid C after Ru(EtCp)(dmpd), by 0.43 eV an atom; and RuO2 after O2, by 0.68 eV an atom. The model keeps such atoms on top, for another dose to remove, so a real film may be less pure, or that solid. The precursor's carbon has no sink in the model's main runs, so any that stays shuts the face, and limits the growth by assumption. A lack of deposition by the precursor alone, or a window's upper end, is therefore no sign that it's stable. In the other limit, if its carbon can also become graphite with no barrier, which may be too easy, the precursor alone first goes on depositing at 300 °C in rev-vdW-DF2. Only bare C atoms and chains become graphite, so any other fragments can jam the face, and delay that by over 100 K. RuO3 leaves as fast as its vapour pressure in the model allows at 625 to 650 °C in r²SCAN+rVV10. That rate is an upper bound, and the pressure can be several powers of ten off, so any etching, onset or end of growth there is unsure. Up to 400 °C the film is etched as RuO4 in only some functionals (325 to 400 °C in RPBE), so that may be their error. Near or below the simulated amounts of O*, DFT's layers rebuild the face or react, so their saturation is unsure, and a real face may go on reacting.", "rev-vdW-DF2": 473.0, "r²SCAN+rVV10": 498.0, "optB88-vdW": 473.0}, {"member": "O2 and then H2", "note": "None up to 923 K in RPBE. With shared crowding, 598 K. At 300 °C rev-vdW-DF2 favours solid C after Ru(EtCp)(dmpd), by 0.42 eV an atom; and RuO2 after O2, by 0.68 eV an atom. The model keeps such atoms on top, for another dose to remove, so a real film may be less pure, or that solid. The precursor's carbon has no sink in the model's main runs, so any that stays shuts the face, and limits the growth by assumption. A lack of deposition by the precursor alone, or a window's upper end, is therefore no sign that it's stable. In the other limit, if its carbon can also become graphite with no barrier, which may be too easy, the precursor alone first goes on depositing at 300 °C in rev-vdW-DF2. Only bare C atoms and chains become graphite, so any other fragments can jam the face, and delay that by over 100 K. RuO3 leaves as fast as its vapour pressure in the model allows at 625 to 650 °C in r²SCAN+rVV10. That rate is an upper bound, and the pressure can be several powers of ten off, so any etching, onset or end of growth there is unsure. Up to 400 °C the film is etched as RuO4 in only some functionals (325 to 400 °C in RPBE), so that may be their error. Near or below the simulated amounts of O*, DFT's layers rebuild the face or react, so their saturation is unsure, and a real face may go on reacting.", "rev-vdW-DF2": 448.0, "r²SCAN+rVV10": 473.0, "optB88-vdW": 473.0}, {"member": "O3", "note": "None up to 923 K in RPBE. With shared crowding, none. At 300 °C rev-vdW-DF2 favours solid C after Ru(EtCp)(dmpd), by 0.43 eV an atom; and RuO2 after O3, by 0.71 eV an atom. The model keeps such atoms on top, for another dose to remove, so a real film may be less pure, or that solid. The precursor's carbon has no sink in the model's main runs, so any that stays shuts the face, and limits the growth by assumption. A lack of deposition by the precursor alone, or a window's upper end, is therefore no sign that it's stable. In the other limit, if its carbon can also become graphite with no barrier, which may be too easy, the precursor alone first goes on depositing at 300 °C in rev-vdW-DF2. Only bare C atoms and chains become graphite, so any other fragments can jam the face, and delay that by over 100 K. RuO3 leaves as fast as its vapour pressure in the model allows at 650 °C in r²SCAN+rVV10. That rate is an upper bound, and the pressure can be several powers of ten off, so any etching, onset or end of growth there is unsure. Up to 400 °C the film is etched as RuO4 in only some functionals (325 to 400 °C in RPBE), so that may be their error. Near or below the simulated amounts of O*, DFT's layers rebuild the face or react, so their saturation is unsure, and a real face may go on reacting.", "rev-vdW-DF2": 473.0, "r²SCAN+rVV10": 498.0, "optB88-vdW": 473.0}, {"member": "O3 and then H2", "note": "None up to 923 K in RPBE. With shared crowding, 598 K. At 300 °C rev-vdW-DF2 favours solid C after Ru(EtCp)(dmpd), by 0.42 eV an atom; and RuO2 after O3, by 0.71 eV an atom. The model keeps such atoms on top, for another dose to remove, so a real film may be less pure, or that solid. The precursor's carbon has no sink in the model's main runs, so any that stays shuts the face, and limits the growth by assumption. A lack of deposition by the precursor alone, or a window's upper end, is therefore no sign that it's stable. In the other limit, if its carbon can also become graphite with no barrier, which may be too easy, the precursor alone first goes on depositing at 300 °C in rev-vdW-DF2. Only bare C atoms and chains become graphite, so any other fragments can jam the face, and delay that by over 100 K. RuO3 leaves as fast as its vapour pressure in the model allows at 650 °C in r²SCAN+rVV10. That rate is an upper bound, and the pressure can be several powers of ten off, so any etching, onset or end of growth there is unsure. Up to 400 °C the film is etched as RuO4 in only some functionals (325 to 400 °C in RPBE), so that may be their error. Near or below the simulated amounts of O*, DFT's layers rebuild the face or react, so their saturation is unsure, and a real face may go on reacting.", "rev-vdW-DF2": 448.0, "r²SCAN+rVV10": 473.0, "optB88-vdW": 473.0}], "agreement": {"margin": 25.0, "all methods": {"on_each_member's_sign": {"agree": 8, "disagree": 0}, "on_each_pair's_order": {"agree": 15, "disagree": 0, "too_close_to_tell": 13}}, "r²SCAN+rVV10 against rev-vdW-DF2": {"on_each_member's_sign": {"agree": 8, "disagree": 0}, "on_each_pair's_order": {"agree": 19, "disagree": 0, "too_close_to_tell": 9}, "mean_difference": 37.5, "mean_absolute_difference_as_percent_of_the_mean_size": 7.0, "mean_absolute_difference_in_changes_between_members_as_percent_of_their_mean_size": 19.1}, "optB88-vdW against rev-vdW-DF2": {"on_each_member's_sign": {"agree": 8, "disagree": 0}, "on_each_pair's_order": {"agree": 17, "disagree": 0, "too_close_to_tell": 11}, "mean_difference": 37.5, "mean_absolute_difference_as_percent_of_the_mean_size": 8.2, "mean_absolute_difference_in_changes_between_members_as_percent_of_their_mean_size": 67.8}}}, {"quantity": "the width of the film's window of self-limited growth up to 400 °C, in K (25 for each temperature in it)", "methods_and_checks": ["Our own mean-field simulations of thermal ALD on one face of the film, every 25 °C from 50 to 650 °C, with rate constants from plane-wave DFT: rev-vdW-DF2's structures and vibrations, and each functional's single points. Doses are 10 Pa of the precursor for 2 s and 100 Pa of each co-reactant for 10 s. optB88-vdW is close kin to rev-vdW-DF2, and RPBE has no dispersion, which can give a molecule a false barrier to landing. The model has only the film's own surface and buries free carbon only where a quantity says so, so it can miss the decomposition that ends a real window. It assumes that by-products never return, so that an uphill cycle can run, that a dose of Si or B limits itself, and that just one layer of a compound film can react in a cycle, and mixes freely. It also assumes that H and a co-reactant's own species don't crowd the precursor's, though in DFT's layers they do. Many windows rest on that, so a note gives rev-vdW-DF2's value with shared crowding where it differs. Each cycle has its own list of steps, whose choice can change a carbon-bearing precursor's growth hundreds of times, and decide whether there is any. A full layer can jam, since a step's products need their whole size in it, which can give a false lack of growth. Growth can be very sensitive to those sizes: making one residue 7% smaller cut one cycle's a hundredfold, and giving fragments that differ only in H their own sizes, in place of one, moved some onsets by over 200 K, in several functionals alike. Growth counts as the film's where it's near its composition, the precursor doesn't go on depositing with its residues, and no one foreign solid stays favoured, with over one atom a nm² of its foreign elements on the face, through all the doses (in unlimited growth, the precursor's) of the last cycle, or of most of the last ones where they swing. One usually is after some dose, so a real film may be impure. Growth doesn't count as self-limited where a longer dose of the precursor, or of a co-reactant with Al or Zn, was found to raise the deposit steeply, to several layers. All four functionals put every checked deposition from a halide, a carbonyl or RuO4 too far uphill, by about half of its enthalpy's mean size, so a lack of growth, or etching, may be false even where they agree. This model missed our pass mark against published processes (70% of each outcome right, and temperatures within 50 K, better than guessing their median and 75% in order). So did an earlier version, whose cases guided its changes. It ran at its own doses, on flat faces, and is fitted to no case, but wasn't built blind to any. Growth counted, self-limited or not, at any temperature that the paper tried, unless one foreign solid stayed favoured. The figures are rev-vdW-DF2's. Its new cases are too few for a pass. Of 6 processes that grew the metal, it grew it in 3, but all of those are just old cases with one more dose. In 6 that grew an oxide or a nitride, it grew no metal, but nothing else either. For 7 precursors, its temperatures of decomposition were a mean 219 K from the published ones (42% of the absolute temperature; +162 K with its sign), or 120 K (23%; +40 K) if their carbon can become graphite, against 85 K for guessing their median. Many of the published ones are only upper bounds, and one is disputed. On the old cases, which are no test of the changes, it grew the metal in 19 of the 24 that did (RPBE in 4, and rev-vdW-DF2 in 2 if every adsorbate crowds every other), and wrongly in 3 of the 11 that didn't. It was off by 78 K (16%; +58 K) in 18 lowest reported temperatures of growth, against 47 K for guessing, and by 267 K (50%; +255 K) in 8 of decomposition, or 126 K (24%; +37 K) with graphite, against 86 K. Temperatures outside 50 to 650 °C count as those ends, and without graphite 9 of the 15 precursors didn't decompose below 650 °C. Most of the processes that grew the metal burn the ligands of Ru, Rh or Ir, and none confirms the model's growth from a chloride, or of a silicide or an aluminide. The model also missed our pass mark on published processes for Co, Cu, Ni, Pt, W and four nitrides, with no silicide or aluminide among them. They were listed beforehand, but the model was then changed after runs on closely related cycles, and a few weren't calculated. In rev-vdW-DF2 it grew the metal in 13 of 15 that did (7 if every adsorbate crowds every other, and 4 in RPBE), though two of those were only a Cu precursor's own decomposition. The count stayed at 13 until more of nitrogen's steps were added, which made it 14, but that came after these results had been seen, so the gain is no test. It grew the metal in just 2 of 12 more that had been set aside as poorer tests. It grew a conducting nitride in 2 of 10 that did, and only from 450 °C. Of 28 that gave an oxide, another nitride or nothing, it wrongly grew the conductor in 11 (4 with that crowding), and nothing in 14. With O₂ or O₃ as the only co-reactant, all 12 processes of Co, Cu, Ni and W really gave oxides, but it gave the metal in 7. It was off by a mean 122 K (23% of the absolute temperature; +89 K with its sign) in 11 lowest reported temperatures of growth, most of all on the nitrides, against 79 K for guessing their median. In 11 temperatures of decomposition, many only bounds and none on Cu or Ni, it was off by 264 K (51%; +264 K), or 135 K (26%; +84 K) with graphite, against 66 K. Those figures count as 650 °C the 2 that didn't grow below that, and the 7 that didn't decompose (1 with graphite)."], "members": [{"member": "CH3OH", "note": "The precursor's carbon has no sink in the model's main runs, so any that stays shuts the face, and limits the growth by assumption. A lack of deposition by the precursor alone, or a window's upper end, is therefore no sign that it's stable. In the other limit, if its carbon can also become graphite with no barrier, which may be too easy, the precursor alone first goes on depositing at 300 °C in rev-vdW-DF2. Only bare C atoms and chains become graphite, so any other fragments can jam the face, and delay that by over 100 K.", "rev-vdW-DF2": 0.0, "r²SCAN+rVV10": 0.0, "optB88-vdW": 0.0, "RPBE": 0.0}, {"member": "H2", "note": "The precursor's carbon has no sink in the model's main runs, so any that stays shuts the face, and limits the growth by assumption. A lack of deposition by the precursor alone, or a window's upper end, is therefore no sign that it's stable. In the other limit, if its carbon can also become graphite with no barrier, which may be too easy, the precursor alone first goes on depositing at 300 °C in rev-vdW-DF2. Only bare C atoms and chains become graphite, so any other fragments can jam the face, and delay that by over 100 K.", "rev-vdW-DF2": 0.0, "r²SCAN+rVV10": 0.0, "optB88-vdW": 0.0, "RPBE": 0.0}, {"member": "H2O", "note": "With shared crowding, 0 K. The precursor's own deposition leaves 50 K of rev-vdW-DF2's window if its carbon can also become graphite with no barrier. At 325 °C rev-vdW-DF2 favours solid C after Ru(EtCp)(dmpd), by 0.43 eV an atom; and RuO2 after H2O, by 0.10 eV an atom. The model keeps such atoms on top, for another dose to remove, so a real film may be less pure, or that solid. The precursor's carbon has no sink in the model's main runs, so any that stays shuts the face, and limits the growth by assumption. A lack of deposition by the precursor alone, or a window's upper end, is therefore no sign that it's stable. In the other limit, if its carbon can also become graphite with no barrier, which may be too easy, the precursor alone first goes on depositing at 300 °C in rev-vdW-DF2. Only bare C atoms and chains become graphite, so any other fragments can jam the face, and delay that by over 100 K.", "rev-vdW-DF2": 175.0, "r²SCAN+rVV10": 125.0, "optB88-vdW": 200.0, "RPBE": 0.0}, {"member": "HCOOH", "note": "With shared crowding, 0 K. The precursor's own deposition leaves 0 K of rev-vdW-DF2's window if its carbon can also become graphite with no barrier. At 375 °C rev-vdW-DF2 favours solid C after Ru(EtCp)(dmpd), by 0.45 eV an atom. The model keeps such atoms on top, for another dose to remove, so a real film may be less pure, or that solid. The precursor's carbon has no sink in the model's main runs, so any that stays shuts the face, and limits the growth by assumption. A lack of deposition by the precursor alone, or a window's upper end, is therefore no sign that it's stable. In the other limit, if its carbon can also become graphite with no barrier, which may be too easy, the precursor alone first goes on depositing at 300 °C in rev-vdW-DF2. Only bare C atoms and chains become graphite, so any other fragments can jam the face, and delay that by over 100 K.", "rev-vdW-DF2": 100.0, "r²SCAN+rVV10": 25.0, "optB88-vdW": 100.0, "RPBE": 0.0}, {"member": "N2H4", "note": "With shared crowding, 0 K. The precursor's own deposition leaves 0 K of rev-vdW-DF2's window if its carbon can also become graphite with no barrier. At 375 °C rev-vdW-DF2 favours solid C after Ru(EtCp)(dmpd), by 0.46 eV an atom. The model keeps such atoms on top, for another dose to remove, so a real film may be less pure, or that solid. The precursor's carbon has no sink in the model's main runs, so any that stays shuts the face, and limits the growth by assumption. A lack of deposition by the precursor alone, or a window's upper end, is therefore no sign that it's stable. In the other limit, if its carbon can also become graphite with no barrier, which may be too easy, the precursor alone first goes on depositing at 300 °C in rev-vdW-DF2. Only bare C atoms and chains become graphite, so any other fragments can jam the face, and delay that by over 100 K.", "rev-vdW-DF2": 75.0, "r²SCAN+rVV10": 25.0, "optB88-vdW": 0.0, "RPBE": 0.0}, {"member": "NH3", "note": "The precursor's own deposition leaves 0 K of rev-vdW-DF2's window if its carbon can also become graphite with no barrier. At 400 °C rev-vdW-DF2 favours solid C after Ru(EtCp)(dmpd), by 0.47 eV an atom. The model keeps such atoms on top, for another dose to remove, so a real film may be less pure, or that solid. The precursor's carbon has no sink in the model's main runs, so any that stays shuts the face, and limits the growth by assumption. A lack of deposition by the precursor alone, or a window's upper end, is therefore no sign that it's stable. In the other limit, if its carbon can also become graphite with no barrier, which may be too easy, the precursor alone first goes on depositing at 300 °C in rev-vdW-DF2. Only bare C atoms and chains become graphite, so any other fragments can jam the face, and delay that by over 100 K.", "rev-vdW-DF2": 25.0, "r²SCAN+rVV10": 0.0, "optB88-vdW": 0.0, "RPBE": 0.0}, {"member": "O2", "note": "With shared crowding, 0 K. The precursor's own deposition leaves 125 K of rev-vdW-DF2's window if its carbon can also become graphite with no barrier. At 300 °C rev-vdW-DF2 favours solid C after Ru(EtCp)(dmpd), by 0.43 eV an atom; and RuO2 after O2, by 0.68 eV an atom. The model keeps such atoms on top, for another dose to remove, so a real film may be less pure, or that solid. The precursor's carbon has no sink in the model's main runs, so any that stays shuts the face, and limits the growth by assumption. A lack of deposition by the precursor alone, or a window's upper end, is therefore no sign that it's stable. In the other limit, if its carbon can also become graphite with no barrier, which may be too easy, the precursor alone first goes on depositing at 300 °C in rev-vdW-DF2. Only bare C atoms and chains become graphite, so any other fragments can jam the face, and delay that by over 100 K. RuO3 leaves as fast as its vapour pressure in the model allows at 625 to 650 °C in r²SCAN+rVV10. That rate is an upper bound, and the pressure can be several powers of ten off, so any etching, onset or end of growth there is unsure. Up to 400 °C the film is etched as RuO4 in only some functionals (325 to 400 °C in RPBE), so that may be their error. Near or below the simulated amounts of O*, DFT's layers rebuild the face or react, so their saturation is unsure, and a real face may go on reacting.", "rev-vdW-DF2": 225.0, "r²SCAN+rVV10": 200.0, "optB88-vdW": 225.0, "RPBE": 0.0}, {"member": "O2 and then H2", "note": "With shared crowding, 100 K. The precursor's own deposition leaves 125 K of rev-vdW-DF2's window if its carbon can also become graphite with no barrier. At 300 °C rev-vdW-DF2 favours solid C after Ru(EtCp)(dmpd), by 0.42 eV an atom; and RuO2 after O2, by 0.68 eV an atom. The model keeps such atoms on top, for another dose to remove, so a real film may be less pure, or that solid. The precursor's carbon has no sink in the model's main runs, so any that stays shuts the face, and limits the growth by assumption. A lack of deposition by the precursor alone, or a window's upper end, is therefore no sign that it's stable. In the other limit, if its carbon can also become graphite with no barrier, which may be too easy, the precursor alone first goes on depositing at 300 °C in rev-vdW-DF2. Only bare C atoms and chains become graphite, so any other fragments can jam the face, and delay that by over 100 K. RuO3 leaves as fast as its vapour pressure in the model allows at 625 to 650 °C in r²SCAN+rVV10. That rate is an upper bound, and the pressure can be several powers of ten off, so any etching, onset or end of growth there is unsure. Up to 400 °C the film is etched as RuO4 in only some functionals (325 to 400 °C in RPBE), so that may be their error. Near or below the simulated amounts of O*, DFT's layers rebuild the face or react, so their saturation is unsure, and a real face may go on reacting.", "rev-vdW-DF2": 250.0, "r²SCAN+rVV10": 225.0, "optB88-vdW": 225.0, "RPBE": 0.0}, {"member": "O3", "note": "With shared crowding, 0 K. The precursor's own deposition leaves 125 K of rev-vdW-DF2's window if its carbon can also become graphite with no barrier. At 300 °C rev-vdW-DF2 favours solid C after Ru(EtCp)(dmpd), by 0.43 eV an atom; and RuO2 after O3, by 0.71 eV an atom. The model keeps such atoms on top, for another dose to remove, so a real film may be less pure, or that solid. The precursor's carbon has no sink in the model's main runs, so any that stays shuts the face, and limits the growth by assumption. A lack of deposition by the precursor alone, or a window's upper end, is therefore no sign that it's stable. In the other limit, if its carbon can also become graphite with no barrier, which may be too easy, the precursor alone first goes on depositing at 300 °C in rev-vdW-DF2. Only bare C atoms and chains become graphite, so any other fragments can jam the face, and delay that by over 100 K. RuO3 leaves as fast as its vapour pressure in the model allows at 650 °C in r²SCAN+rVV10. That rate is an upper bound, and the pressure can be several powers of ten off, so any etching, onset or end of growth there is unsure. Up to 400 °C the film is etched as RuO4 in only some functionals (325 to 400 °C in RPBE), so that may be their error. Near or below the simulated amounts of O*, DFT's layers rebuild the face or react, so their saturation is unsure, and a real face may go on reacting.", "rev-vdW-DF2": 225.0, "r²SCAN+rVV10": 200.0, "optB88-vdW": 225.0, "RPBE": 0.0}, {"member": "O3 and then H2", "note": "With shared crowding, 100 K. The precursor's own deposition leaves 125 K of rev-vdW-DF2's window if its carbon can also become graphite with no barrier. At 300 °C rev-vdW-DF2 favours solid C after Ru(EtCp)(dmpd), by 0.42 eV an atom; and RuO2 after O3, by 0.71 eV an atom. The model keeps such atoms on top, for another dose to remove, so a real film may be less pure, or that solid. The precursor's carbon has no sink in the model's main runs, so any that stays shuts the face, and limits the growth by assumption. A lack of deposition by the precursor alone, or a window's upper end, is therefore no sign that it's stable. In the other limit, if its carbon can also become graphite with no barrier, which may be too easy, the precursor alone first goes on depositing at 300 °C in rev-vdW-DF2. Only bare C atoms and chains become graphite, so any other fragments can jam the face, and delay that by over 100 K. RuO3 leaves as fast as its vapour pressure in the model allows at 650 °C in r²SCAN+rVV10. That rate is an upper bound, and the pressure can be several powers of ten off, so any etching, onset or end of growth there is unsure. Up to 400 °C the film is etched as RuO4 in only some functionals (325 to 400 °C in RPBE), so that may be their error. Near or below the simulated amounts of O*, DFT's layers rebuild the face or react, so their saturation is unsure, and a real face may go on reacting.", "rev-vdW-DF2": 250.0, "r²SCAN+rVV10": 225.0, "optB88-vdW": 225.0, "RPBE": 0.0}], "agreement": {"margin": 25.0, "all methods but RPBE": {"on_each_member's_sign": {"agree": 5, "disagree": 0, "too_close_to_tell": 5}, "on_each_pair's_order": {"agree": 25, "disagree": 0, "too_close_to_tell": 20}}, "all methods": {"on_each_member's_sign": {"agree": 0, "disagree": 0, "too_close_to_tell": 10}, "on_each_pair's_order": {"agree": 0, "disagree": 0, "too_close_to_tell": 45}}, "r²SCAN+rVV10 against rev-vdW-DF2": {"on_each_member's_sign": {"agree": 5, "disagree": 0, "too_close_to_tell": 5}, "on_each_pair's_order": {"agree": 29, "disagree": 0, "too_close_to_tell": 16}, "mean_difference": -30.0, "mean_absolute_difference_as_percent_of_the_mean_size": 22.6, "mean_absolute_difference_in_changes_between_members_as_percent_of_their_mean_size": 20.8}, "optB88-vdW against rev-vdW-DF2": {"on_each_member's_sign": {"agree": 6, "disagree": 0, "too_close_to_tell": 4}, "on_each_pair's_order": {"agree": 28, "disagree": 0, "too_close_to_tell": 17}, "mean_difference": -12.5, "mean_absolute_difference_as_percent_of_the_mean_size": 13.2, "mean_absolute_difference_in_changes_between_members_as_percent_of_their_mean_size": 23.1}, "RPBE against rev-vdW-DF2": {"on_each_member's_sign": {"agree": 0, "disagree": 0, "too_close_to_tell": 10}, "on_each_pair's_order": {"agree": 0, "disagree": 0, "too_close_to_tell": 45}, "mean_difference": -132.0, "mean_absolute_difference_as_percent_of_the_mean_size": 100.0, "mean_absolute_difference_in_changes_between_members_as_percent_of_their_mean_size": 100.0}}}]}